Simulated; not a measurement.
{"material": "I-42d CdSnP₂(110) on P-4m2 AlInP₂(100) [zincblende (110)]", "family": "junctions of semiconductors and insulators", "design": {"substrate": "AlInP2", "film": "CdSnP2", "fit": 1}, "method": "One abrupt interface between two stoichiometric slabs in vacuum, at 0 K, with the film strained to the substrate. Indices are on the axes of each space group's standard setting. Each crystal was relaxed beforehand in r²SCAN+rVV10 in VASP. The learned potential PET-MAD ranked its faces and endings, and with D3 chose the arrangement, and but for magnetic metals and some other magnets set the film's thinning and inner displacements and each slab's far face, which DFT holds as they are. r²SCAN+rVV10 in our DFT code (PAW, 480 eV, dipole correction) relaxed up to 6 Å on each side of the interface, and the same atoms of each slab alone, for up to three pairs of endings. The values are those of the pair with the highest work of separation less the cost of its two cuts, which is the potential's less what the bare slabs gain in DFT. Band edges are those of the unstrained bulk crystals in HSE06, plus any spin–orbit shift from r²SCAN in VASP, lined up by the atoms' potentials in each slab's middle, and followed to the interface along any field there.", "check_against_measurements": {"summary": "The valence offsets were compared with published measurements on 103 pairs, whatever face was measured, and the conduction offsets on 40, many of them derived from measured gaps. They were 0.91 and 0.93 eV off (root mean square). Half of the valence offsets were within 0.38 eV, but 19 missed by over 1 eV, and the worst by 3.9 eV. Sorted afterwards, those with a face that is said to be made neutral by a partly filled plane, or with a warning of a field, did no better than predicting no change, and those with a gap of over 6 eV were about 1.2 eV off. The work and the dipole are unchecked. About a fifth of the library was added after this comparison: most of its magnets, ordered alloys and semimetals, every crystal of over 24 atoms, and those with Pr, Nd or a noble gas.", "properties": {"valence offset": {"bar": "missed, with a mean error in a change of 0.92 eV, against a bar of 0.35 and 1.76 for predicting no change", "least_change_taken_as_resolved": "0.95 eV"}, "conduction offset": {"bar": "missed, with a mean error in a change of 0.70 eV, against a bar of 0.35 and 1.42 for predicting no change", "least_change_taken_as_resolved": "0.95 eV"}}}, "known_limit": "Our DFT code often warns that a k-mesh, which is shifted off Γ, lacks the crystal's symmetry. For 107 bulk crystals with that warning, the HSE06 gaps were within 0.1 eV of VASP's. Its effect on the slabs is untested.", "warnings": ["Under this face, AlInP₂'s ordered cell has planes with unlike shares of In and Al, where a random alloy's are alike. So its bare levels and the values belong to this ordering and ending, and needn't be the alloy's.", "AlInP₂ is a small ordered cell, which stands for a crystal whose mixed atoms are usually disordered. Its gap and band edges may differ from a random one's by a few tenths of an eV.", "Nothing tests how far the two crystals would react in time, or whether this interface could be grown. Other faces, endings or oxygen contents can give very different values."], "substrate": {"formula": "AlInP2", "space_group": "P-4m2", "lattice_lengths_A": [4.0, 4.0, 5.688], "face": "(100)", "cells_in_the_ending": 1, "outer_planes_before_relaxing": "AlP, InP at 2.0 Å", "on_the_relaxed_bare_face": "each element's outermost atom lies at a depth of 0.0 Å for P, 0.7 Å for Al and 2.1 Å for In", "hse06_gap_eV": 2.19, "r2scan_rvv10_gap_without_spin_orbit_coupling_eV": 1.84, "spin_orbit_coupling_included": true, "bare_ionisation_energy_eV": 5.94, "bare_electron_affinity_eV": 3.76}, "film": {"formula": "CdSnP2", "space_group": "I-42d", "lattice_lengths_A": [5.911, 5.911, 11.564], "face": "(110)", "cells_in_the_ending": 1, "outer_planes_before_relaxing": "CdSnP₂, CdSnP₂ at 2.1 Å", "on_the_relaxed_bare_face": "each element's outermost atom lies at a depth of 0.0 Å for P, 0.9 Å for Sn and 0.9 Å for Cd", "note": "The lattice lengths are the unstrained crystal's, and the bare levels the strained film's.", "hse06_gap_eV": 1.2, "r2scan_rvv10_gap_without_spin_orbit_coupling_eV": 0.82, "spin_orbit_coupling_included": true, "bare_ionisation_energy_eV": 5.53, "bare_electron_affinity_eV": 4.33}, "fit": "1 cell of CdSnP₂(110) on 2 of AlInP₂(100), with [1-11] along [011], in 45.5 Å² and 84 atoms; the film is strained by −1.6% and −4.3% in the plane and +2.2% along its normal", "values": {"valence_offset_eV": 0.29, "conduction_offset_eV": -0.7, "work_of_separation_J_per_m2": 1.91, "shortest_distance_across_A": 2.33, "interface_dipole_eV": -0.13, "alignment": "straddling (type I), with the lower conduction edge in CdSnP₂ and the higher valence edge in CdSnP₂"}, "standard_errors": {}, "definitions": {"valence_offset_eV": "The film's valence edge less the substrate's.", "conduction_offset_eV": "The film's conduction edge less the substrate's.", "work_of_separation_J_per_m2": "The energy to part the interface into two relaxed slabs, with the film still strained.", "shortest_distance_across_A": "The shortest distance between an atom of the substrate and one of the film.", "interface_dipole_eV": "How far joining raises the film's levels against the substrate's, from where a common vacuum level puts them."}, "search": ["the learned potential PET-MAD, with D3's dispersion, relaxed 32 placings of 2 pairs of endings, and has a work of separation of 1.90 J/m² for this one", "AlInP₂ ends, before relaxing and in one cell of its face, in AlP, InP at 2.0 Å", "CdSnP₂ ends, before relaxing and in one cell of its face, in CdSnP₂, CdSnP₂ at 2.1 Å", "AlInP₂'s indices are on its ordered cell's axes, and its (100) is the (110) face of its parent zincblende"], "other_endings": ["in the same DFT with AlInP₂ ending in InP, AlP at 2.0 Å, which ranks 0.24 J/m² behind: valence offset +0.30 eV, conduction offset −0.69 eV, dipole +0.05 eV and work of separation 1.67 J/m², with a bare ionisation energy of 5.78 eV for AlInP₂ and P–In nearest across (its joined cell's furthest atom, of P, moved 0.10 Å)"], "bonding": "shortest distance across 2.33 Å (P–Al, the film's atom first); contacts within 1.17 times their covalent radii and 0.7 Å of both atoms' shortest: P–Al 4.4 per nm² at 2.33–2.39 Å, Cd–P 2.2 per nm² at 2.52 Å, Sn–P 2.2 per nm² at 2.53 Å", "structure": {"cell_A": [[4.0, 5.688, 0.0], [-4.0, 5.688, 0.0], [0.0, 0.0, 56.0]], "symbols": "In P Al P In P Al P In P Al P In P Al P In P Al P In P Al P In P Al P In P Al P In P Al P In P Al P P Cd Sn P P Cd Sn P P Cd Sn P P Cd Sn P P Cd Sn P P Cd Sn P P Cd Sn P P Cd Sn P P Cd Sn P P Cd Sn P P Cd Sn P", "substrate_atoms": 40, "positions_from_the_learned_potential_A": [[-0.01, 10.95, 7.65], [1.99, 3.94, 7.07], [-2.0, 8.51, 9.16], [-0.0, 1.53, 9.21], [0.0, 11.36, 11.25], [2.0, 4.11, 11.2], [2.0, 2.84, 13.22], [0.0, 1.55, 13.22], [0.0, 0.0, 15.22], [2.0, 4.14, 15.22], [2.0, 2.84, 17.22], [0.0, 1.55, 17.22], [0.0, 0.0, 19.21], [2.0, 4.14, 19.21], [-2.0, 8.53, 21.21], [-0.0, 1.55, 21.23], [-0.0, 11.36, 23.22], [1.98, 4.14, 23.21], [-1.96, 8.5, 25.18], [-0.02, 1.56, 25.24], [-0.01, 5.27, 7.65], [-2.0, 3.94, 7.07], [2.0, 8.51, 9.16], [-0.0, 7.22, 9.21], [0.0, 5.67, 11.25], [-2.0, 4.11, 11.2], [2.0, 8.53, 13.22], [0.0, 7.24, 13.22], [-0.0, 5.69, 15.22], [-2.0, 4.14, 15.22], [2.0, 8.53, 17.22], [0.0, 7.24, 17.22], [-0.0, 5.69, 19.21], [-2.0, 4.14, 19.21], [1.99, 8.52, 21.2], [-0.0, 7.24, 21.21], [-0.01, 5.71, 23.23], [-1.99, 4.14, 23.17], [1.93, 8.55, 25.16], [0.0, 7.23, 25.22], [-1.98, 4.03, 48.93], [0.06, 11.0, 48.07], [-0.09, 5.23, 48.1], [1.97, 3.97, 48.62], [0.04, 7.01, 46.38], [-2.01, 2.94, 46.56], [-1.97, 8.47, 46.4], [-0.02, 1.38, 46.29], [2.01, 4.15, 44.28], [-0.01, 5.66, 44.2], [3.97, 5.67, 44.22], [-2.05, 4.17, 44.26], [-0.04, 1.36, 42.15], [1.99, 2.85, 42.11], [1.98, 8.53, 42.12], [0.0, 7.03, 42.08], [-2.0, 4.19, 40.01], [3.98, 5.69, 39.98], [-0.02, 5.68, 39.97], [1.96, 4.2, 39.94], [-0.04, 7.05, 37.88], [1.99, 8.54, 37.84], [1.98, 2.84, 37.85], [0.0, 1.34, 37.81], [2.0, 4.19, 35.74], [-0.01, 5.69, 35.71], [3.98, 5.68, 35.7], [-2.04, 4.2, 35.67], [-0.04, 1.36, 33.61], [1.99, 2.85, 33.57], [1.98, 8.53, 33.58], [0.0, 7.03, 33.54], [-2.0, 4.19, 31.47], [3.98, 5.69, 31.46], [-0.01, 5.67, 31.45], [1.97, 4.18, 31.38], [-0.0, 7.05, 29.38], [-2.01, 2.9, 29.28], [-2.02, 8.49, 29.29], [-0.02, 1.33, 29.29], [2.0, 4.18, 27.15], [-0.04, 5.72, 27.24], [-3.95, 5.65, 27.21], [-2.0, 4.16, 27.1]], "relaxed_positions_A": [[-0.01, 10.95, 7.65], [1.99, 3.94, 7.07], [-2.0, 8.51, 9.16], [-0.0, 1.53, 9.21], [0.0, 11.36, 11.25], [2.0, 4.11, 11.2], [2.0, 2.84, 13.22], [0.0, 1.55, 13.22], [0.0, 0.0, 15.22], [2.0, 4.14, 15.22], [2.0, 2.84, 17.22], [0.0, 1.55, 17.22], [0.0, 0.0, 19.21], [2.0, 4.14, 19.21], [-2.0, 8.53, 21.21], [-0.0, 1.55, 21.23], [-0.0, 11.36, 23.22], [1.98, 4.14, 23.21], [-1.96, 8.5, 25.18], [-0.02, 1.56, 25.24], [-0.01, 5.27, 7.65], [-2.0, 3.94, 7.07], [2.0, 8.51, 9.16], [-0.0, 7.22, 9.21], [0.0, 5.67, 11.25], [-2.0, 4.11, 11.2], [2.0, 8.53, 13.22], [0.0, 7.24, 13.22], [0.0, 5.69, 15.22], [-2.0, 4.14, 15.22], [2.0, 8.53, 17.22], [0.0, 7.24, 17.22], [0.0, 5.69, 19.21], [-2.0, 4.14, 19.21], [1.99, 8.52, 21.2], [-0.0, 7.24, 21.21], [-0.01, 5.71, 23.23], [-1.99, 4.14, 23.17], [1.93, 8.55, 25.16], [0.0, 7.23, 25.22], [-1.98, 4.03, 48.93], [0.06, 11.0, 48.07], [-0.09, 5.23, 48.1], [1.97, 3.97, 48.62], [0.04, 7.01, 46.38], [-2.01, 2.94, 46.56], [-1.97, 8.47, 46.4], [-0.02, 1.38, 46.29], [2.01, 4.15, 44.28], [-0.01, 5.66, 44.2], [3.97, 5.67, 44.22], [-2.05, 4.17, 44.26], [-0.04, 1.36, 42.15], [1.99, 2.85, 42.11], [1.98, 8.53, 42.12], [0.0, 7.03, 42.08], [-2.0, 4.19, 40.01], [3.98, 5.69, 39.98], [-0.02, 5.68, 39.97], [1.96, 4.2, 39.94], [-0.04, 7.05, 37.88], [1.99, 8.54, 37.84], [1.98, 2.84, 37.85], [0.0, 1.34, 37.81], [2.0, 4.19, 35.74], [-0.01, 5.69, 35.71], [3.98, 5.68, 35.7], [-2.04, 4.2, 35.67], [-0.04, 1.36, 33.61], [1.99, 2.85, 33.57], [1.98, 8.53, 33.58], [0.0, 7.03, 33.54], [-2.0, 4.19, 31.47], [3.98, 5.69, 31.46], [-0.01, 5.67, 31.45], [1.97, 4.18, 31.38], [-0.0, 7.05, 29.38], [-2.01, 2.9, 29.28], [-2.02, 8.49, 29.29], [-0.02, 1.33, 29.29], [2.0, 4.18, 27.15], [-0.04, 5.72, 27.24], [-3.95, 5.65, 27.21], [-2.0, 4.16, 27.1]], "largest_force_eV_per_A": 0.079}, "run_times": ["structure search with the learned potential PET-MAD and D3 (84 atoms): 169 s on 16 vCPUs (AMD EPYC).", "r²SCAN+rVV10 potentials and edges of a bulk crystal in our DFT code, 2 runs (4 to 8 atoms): 5 to 12 s each on 16 vCPUs (AMD EPYC).", "HSE06 band edges of a bulk crystal in our DFT code, 2 runs (4 to 8 atoms): 7 to 9 s each on 16 vCPUs (AMD EPYC).", "r²SCAN+rVV10 relaxation of a slab in our DFT code, 5 runs (40 to 84 atoms): 29 to 109 s each on 16 vCPUs (AMD EPYC, Intel Xeon).", "r²SCAN+rVV10 single point of a slab in our DFT code, 5 runs (40 to 84 atoms): 24 to 509 s each on 16 vCPUs (AMD EPYC, Intel Xeon)."]}